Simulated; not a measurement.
{"material": "amorphous As₅₂Te₄₈", "family": "chalcogenide glasses", "design": {"Ge": 0, "As": 52, "Sb": 0, "Si": 0, "Ga": 0, "chalcogens": {"Te": 100}}, "nominal_atomic_percent": {"As": 52, "Te": 48.0}, "method": "One small cell of this glass, which a learned potential quenched from the melt. r²SCAN-D3 in the DFT code relaxed the atoms without spin, in a cell whose volume the potential had set, and HSE06 was run on the result. A gap lies between a cell's highest filled and lowest empty levels at Γ. The gap without tail states leaves about four orbitals per hundred atoms out of each band. The formation energy is from the elements' crystals, with no correction. The quench is many orders of magnitude faster than any real melt's, and the glass has no hydrogen or pores, so a deposited film may be denser or lighter. This composition may crystallise or unmix when it is really melted. In tests r²SCAN-D3 lowered the potential's resting cells by 20 to 75 meV/atom, so the potential's structures are approximate.", "check_against_measurements": "None of these values has been checked against measurements.", "atoms_in_the_cell": {"As": 42, "Te": 38}, "shows_crystalline_order": false, "formation_energy_ev_per_atom": 0.1, "r2scan_gap_ev": 0.808, "r2scan_gap_without_tail_states_ev": 1.137, "hse06_gap_ev": 1.106, "hse06_gap_without_tail_states_ev": 1.464, "relaxation": {"converged": true, "steps": 58, "energy_change_ev": -3.265, "largest_force_left_ev_per_angstrom": 0.051}, "structure_from_the_learned_potential": {"cubic_cell_side_angstrom": 13.577, "positions_angstrom": {"As": [[9.826, 0.074, 10.349], [11.252, 12.606, 0.143], [6.232, 10.75, 10.202], [12.579, 7.966, 11.915], [10.643, 12.552, 2.587], [8.15, 6.128, 7.134], [9.856, 2.426, 13.06], [7.648, 8.569, 7.446], [1.329, 5.166, 13.521], [6.476, 8.308, 9.644], [12.702, 8.067, 0.796], [13.499, 5.62, 5.505], [11.023, 0.975, 6.16], [6.221, 12.751, 1.697], [2.955, 4.884, 6.735], [10.5, 9.187, 0.786], [1.261, 6.616, 7.329], [10.291, 5.033, 4.45], [4.955, 5.686, 7.963], [2.096, 10.34, 10.546], [3.654, 0.318, 10.374], [9.071, 7.211, 1.314], [5.134, 7.483, 5.363], [0.304, 2.297, 10.696], [10.566, 6.388, 7.775], [11.443, 6.981, 5.523], [9.171, 0.038, 12.756], [5.897, 12.07, 6.512], [13.08, 13.498, 11.075], [7.549, 11.786, 8.338], [3.476, 0.258, 4.657], [1.492, 0.084, 6.219], [4.116, 7.796, 9.001], [0.654, 2.326, 5.432], [7.258, 1.345, 4.582], [12.177, 1.848, 4.127], [2.547, 8.795, 1.187], [8.213, 6.344, 4.65], [7.407, 4.034, 1.699], [12.995, 13.324, 3.041], [3.314, 10.107, 3.193], [3.461, 5.855, 4.468]], "Te": [[2.194, 1.887, 8.875], [10.589, 2.62, 10.37], [11.348, 5.642, 11.774], [1.224, 7.19, 3.839], [5.714, 9.079, 3.309], [2.574, 2.427, 3.509], [7.929, 12.374, 4.846], [1.882, 12.665, 12.003], [8.799, 1.898, 2.32], [12.916, 12.566, 8.593], [3.457, 11.768, 8.763], [7.371, 0.617, 9.494], [0.445, 10.366, 0.716], [5.397, 7.178, 12.595], [5.982, 0.59, 13.05], [0.12, 11.763, 5.011], [10.017, 8.833, 8.586], [8.447, 10.609, 11.72], [3.706, 9.16, 6.775], [7.3, 10.501, 0.733], [5.047, 1.044, 6.698], [8.699, 6.295, 12.389], [10.998, 5.491, 1.961], [3.742, 5.883, 0.995], [1.433, 6.908, 11.461], [2.093, 2.804, 12.62], [3.62, 12.324, 1.794], [6.4, 4.48, 4.115], [4.213, 9.696, 12.831], [4.77, 4.162, 10.134], [13.449, 9.922, 9.089], [12.175, 1.511, 0.316], [7.48, 3.697, 10.446], [8.874, 2.448, 6.351], [12.304, 2.845, 7.591], [5.161, 3.026, 0.656], [10.782, 10.009, 3.248], [0.225, 5.257, 9.318]]}}, "structure_relaxed_by_dft": {"cubic_cell_side_angstrom": 13.577, "positions_angstrom": {"As": [[9.563, 0.164, 10.029], [11.353, 12.64, 13.272], [6.002, 10.937, 10.338], [12.856, 7.405, 11.648], [10.897, 12.626, 2.144], [8.243, 6.343, 7.492], [9.309, 2.266, 13.173], [7.31, 8.686, 7.615], [1.67, 5.341, 0.365], [6.119, 8.5, 9.8], [12.963, 8.056, 0.452], [13.356, 5.952, 5.577], [10.977, 0.039, 5.448], [6.379, 13.063, 1.519], [2.766, 4.92, 6.779], [10.734, 9.119, 0.552], [0.941, 6.302, 7.713], [10.298, 5.513, 4.873], [4.741, 5.763, 8.002], [1.609, 10.725, 11.375], [3.421, 0.456, 10.416], [9.312, 7.308, 1.434], [4.962, 7.632, 5.473], [0.63, 3.399, 10.791], [10.567, 7.126, 8.05], [11.432, 7.519, 5.738], [9.049, 13.44, 12.487], [5.513, 11.985, 6.585], [12.657, 1.441, 10.958], [7.242, 11.816, 8.365], [3.784, 0.453, 4.158], [2.012, 13.126, 5.674], [3.858, 7.884, 9.041], [0.806, 1.731, 5.585], [7.33, 1.115, 4.705], [12.456, 1.521, 4.091], [2.765, 8.68, 1.179], [8.105, 6.573, 5.001], [7.499, 4.131, 2.089], [13.276, 13.371, 2.558], [3.632, 10.123, 3.094], [3.312, 6.038, 4.516]], "Te": [[1.768, 1.929, 8.932], [10.439, 2.646, 10.015], [11.582, 5.237, 12.426], [1.216, 7.493, 3.955], [5.963, 8.94, 3.424], [2.433, 2.568, 3.577], [7.544, 12.059, 4.757], [1.662, 13.239, 12.227], [9.053, 1.99, 2.274], [13.148, 10.904, 7.61], [3.373, 11.821, 9.017], [7.124, 0.782, 9.331], [0.498, 10.478, 0.337], [5.459, 6.808, 12.53], [6.346, 1.112, 12.964], [0.488, 11.506, 4.243], [9.607, 9.679, 8.337], [8.474, 10.424, 11.625], [3.307, 9.147, 6.799], [7.843, 10.98, 0.872], [5.126, 1.049, 6.518], [8.929, 6.236, 12.614], [11.088, 5.622, 2.344], [4.102, 6.12, 1.365], [1.809, 6.582, 11.637], [2.027, 2.833, 13.208], [3.9, 12.084, 1.265], [6.657, 4.37, 4.577], [4.601, 9.543, 13.103], [4.545, 4.011, 9.951], [12.73, 10.613, 10.336], [11.997, 1.634, 13.563], [7.208, 3.775, 10.543], [9.359, 1.993, 6.126], [12.533, 0.045, 7.601], [5.246, 3.093, 1.078], [11.186, 10.106, 2.927], [12.848, 4.319, 8.259]]}}, "run_times": ["a learned potential's quench at 0.5 K/ps in LAMMPS, 4 melts to a run, 4 runs (400 atoms): 5,755 to 6,341 s each on 4 vCPUs (AMD EPYC).", "a learned potential's quench of 6 small cells in LAMMPS (81 atoms): 213 s on 4 vCPUs (AMD EPYC).", "r²SCAN-D3 relaxation, 6 runs (80 to 81 atoms): 143 to 924 s each on 16 vCPUs (AMD EPYC, Intel Xeon).", "r²SCAN-D3 single point, 6 runs (80 to 81 atoms): 12 to 24 s each on 16 vCPUs (Intel Xeon).", "HSE06 single point, 6 runs (80 to 81 atoms): 33 to 65 s each on 16 vCPUs (AMD EPYC, Intel Xeon)."]}